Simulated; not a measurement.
{"formula": "Mg3Ni2Ge", "space_group": "Fd-3m", "property": "orbital make-up of the electronic states", "method": {"name": "r²SCAN, with Löwdin's projections of the states", "program": "our DFT code", "known_error": "In our tests on 61 crystals, our DFT code and VASP agreed within 0.05 eV on a centre and 1 point on a share nine times in ten, but another choice of orbitals often changes a share by 10 to 60% of itself, and typically moves a centre by 0.1 eV, or by 0.3 for an early metal's d and 0.7 for a metal's p."}, "notes": ["Our DFT code projects the states on free atoms' orbitals, made orthogonal by Löwdin's method, and our own script averages over energy, so counts and shares are approximate.", "A shell's centre is the mean energy of the middle 80% of its filled states, over all its element's atoms, and its marks are the means around their 10% and 90% points. Its count includes its share of the bonds, so a formally empty shell has one too.", "Energies are from the Fermi level, and states are counted down to −12 eV, or −17 for Ge 4s and Ge 4p. A shell may have gaps between its marks, so its centre is a mean and needn't be a level. Weight in a distant band can pull a mark far out, and the centre too.", "Densities of states are of both spins, and are converged to about 5%, except beside narrow peaks and in dips. Those at the Fermi level are averaged over about 0.1 eV, so beside a steep edge they take in its tail.", "The rest of the states lies in shells that aren't named, such as most elements' outer s, or in no orbital, as between the atoms. Most metals' empty p shells aren't projected on, so their neighbours' counts and shares take in part of that weight."], "structure": {"origin_choice": 2, "cell": {"a": 11.377}, "sites": [["Mg", "48f", 0.4292, 0.125, 0.125], ["Ni", "32e", 0.2068, 0.2068, 0.2068], ["Ge", "16c", 0, 0, 0]], "relaxed_in": "r²SCAN", "starting_structure": "a guess, made by putting other elements into another crystal's structure, and relaxing or resizing it with learned potentials"}, "values": {"filled_shells": {"Ni 3d": {"electrons_per_atom": 9.0, "centre_eV": -1.88, "lower_mark_eV": -3.4, "upper_mark_eV": -0.9}, "Ge 4s": {"electrons_per_atom": 1.6, "centre_eV": -9.41, "lower_mark_eV": -11.0, "upper_mark_eV": -3.4}, "Ge 4p": {"electrons_per_atom": 3.7, "centre_eV": -4.08, "lower_mark_eV": -6.2, "upper_mark_eV": -0.9}}, "states_at_the_fermi_level_per_eV_per_atom": 0.49, "mean_states_per_eV_per_atom_in_ranges_from_the_fermi_level": {"−1.5 to 0 eV": 0.88, "−0.3 to 0 eV": 0.47, "0 to 0.3 eV": 0.39, "0 to 1.5 eV": 0.31}, "shares_at_the_fermi_level_percent": {"Ni 3d": 44, "Ge 4p": 20, "Ge 4s": 1, "the rest": 35}, "states_at_the_fermi_level_per_eV_per_atom_of_its_element": {"Ni 3d": 0.65, "Ge 4s": 0.043, "Ge 4p": 0.59}}, "ground_state": {"method": "r²SCAN", "program": "our DFT code", "energy_above_hull_meV_per_atom": 0, "magnetic_order": "none"}, "notes_on_the_results": {"notes": ["Within 1.5 eV of the Fermi level the density of states, per eV and atom and averaged over about 0.1 eV, is highest (2.47) at the lower end of that range. Within 1.5 eV of the Fermi level it is lowest (0.073) at +0.55 eV."]}, "run_times": {"this_property": ["Our DFT code, r²SCAN single point with density of states (24 atoms, 6×6×6 k-mesh, 10×10×10 k-mesh for the density of states): 26 s on 16 vCPUs (AMD EPYC)."]}}